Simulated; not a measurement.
{"material": "P-3m1 BaMg₂Sb₂(0001) on I4/mmm Ba₂SnO₄(001)", "family": "junctions of semiconductors and insulators", "design": {"substrate": "Ba2SnO4", "film": "BaMg2Sb2", "fit": 1}, "method": "One abrupt interface between two stoichiometric slabs in vacuum, at 0 K, with the film strained to the substrate. Indices are on the axes of each space group's standard setting. Each crystal was relaxed beforehand in r²SCAN+rVV10 in VASP. The learned potential PET-MAD ranked its faces and endings, and with D3 chose the arrangement, and but for magnetic metals and some other magnets set the film's thinning and inner displacements and each slab's far face, which DFT holds as they are. r²SCAN+rVV10 in our DFT code (PAW, 480 eV, dipole correction) relaxed up to 6 Å on each side of the interface, and the same atoms of each slab alone, for up to three pairs of endings. The values are those of the pair with the highest work of separation less the cost of its two cuts, which is the potential's less what the bare slabs gain in DFT. Band edges are those of the unstrained bulk crystals in HSE06, plus any spin–orbit shift from r²SCAN in VASP, lined up by the atoms' potentials in each slab's middle, and followed to the interface along any field there.", "check_against_measurements": {"summary": "The valence offsets were compared with published measurements on 103 pairs, whatever face was measured, and the conduction offsets on 40, many of them derived from measured gaps. They were 0.91 and 0.93 eV off (root mean square). Half of the valence offsets were within 0.38 eV, but 19 missed by over 1 eV, and the worst by 3.9 eV. Sorted afterwards, those with a face that is said to be made neutral by a partly filled plane, or with a warning of a field, did no better than predicting no change, and those with a gap of over 6 eV were about 1.2 eV off. The work and the dipole are unchecked. About a fifth of the library was added after this comparison: most of its magnets, ordered alloys and semimetals, every crystal of over 24 atoms, and those with Pr, Nd or a noble gas.", "properties": {"valence offset": {"bar": "missed, with a mean error in a change of 0.92 eV, against a bar of 0.35 and 1.76 for predicting no change", "least_change_taken_as_resolved": "0.95 eV"}, "conduction offset": {"bar": "missed, with a mean error in a change of 0.70 eV, against a bar of 0.35 and 1.42 for predicting no change", "least_change_taken_as_resolved": "0.95 eV"}}}, "known_limit": "Our DFT code often warns that a k-mesh, which is shifted off Γ, lacks the crystal's symmetry. For 107 bulk crystals with that warning, the HSE06 gaps were within 0.1 eV of VASP's. Its effect on the slabs is untested.", "warnings": ["Nothing tests how far the two crystals would react in time, or whether this interface could be grown. Other faces, endings or oxygen contents can give very different values."], "substrate": {"formula": "Ba2SnO4", "space_group": "I4/mmm", "lattice_lengths_A": [4.144, 4.144, 13.277], "face": "(001)", "cells_in_the_ending": 1, "outer_planes_before_relaxing": "BaO, SnO₂ at 2.1 Å", "on_the_relaxed_bare_face": "each element's outermost atom lies at a depth of 0.0 Å for O, 0.1 Å for Ba and 2.0 Å for Sn", "hse06_gap_eV": 4.42, "r2scan_rvv10_gap_without_spin_orbit_coupling_eV": 3.47, "spin_orbit_coupling_included": true, "bare_ionisation_energy_eV": 4.86, "bare_electron_affinity_eV": 0.43}, "film": {"formula": "BaMg2Sb2", "space_group": "P-3m1", "lattice_lengths_A": [4.776, 4.776, 8.149], "face": "(0001)", "cells_in_the_ending": 1, "outer_planes_before_relaxing": "Mg, Sb at 0.9 Å", "on_the_relaxed_bare_face": "each element's outermost atom lies at a depth of 0.0 Å for Mg, 0.5 Å for Sb and 2.7 Å for Ba", "note": "The lattice lengths are the unstrained crystal's, and the bare levels the strained film's.", "hse06_gap_eV": 1.17, "r2scan_rvv10_gap_without_spin_orbit_coupling_eV": 1.16, "spin_orbit_coupling_included": true, "bare_ionisation_energy_eV": 4.36, "bare_electron_affinity_eV": 3.2}, "fit": "5 cells of BaMg₂Sb₂(0001) on 6 of Ba₂SnO₄(001), with [1-100] along [010], in 103.0 Å² and 201 atoms; the film is strained by +4.1% and +0.2% in the plane and −1.2% along its normal", "values": {"valence_offset_eV": 3.09, "conduction_offset_eV": -0.17, "work_of_separation_J_per_m2": 0.99, "shortest_distance_across_A": 1.95, "interface_dipole_eV": 2.6, "alignment": "straddling (type I), with the lower conduction edge in BaMg₂Sb₂ and the higher valence edge in BaMg₂Sb₂"}, "standard_errors": {}, "definitions": {"valence_offset_eV": "The film's valence edge less the substrate's.", "conduction_offset_eV": "The film's conduction edge less the substrate's.", "work_of_separation_J_per_m2": "The energy to part the interface into two relaxed slabs, with the film still strained.", "shortest_distance_across_A": "The shortest distance between an atom of the substrate and one of the film.", "interface_dipole_eV": "How far joining raises the film's levels against the substrate's, from where a common vacuum level puts them."}, "search": ["the learned potential PET-MAD, with D3's dispersion, relaxed 32 placings, and has a work of separation of 1.12 J/m² for this one", "Ba₂SnO₄ ends, before relaxing and in one cell of its face, in BaO, SnO₂ at 2.1 Å", "BaMg₂Sb₂ ends, before relaxing and in one cell of its face, in Mg, Sb at 0.9 Å"], "other_endings": [], "bonding": "shortest distance across 1.95 Å (Mg–O, the film's atom first); contacts within 1.17 times their covalent radii and 0.7 Å of both atoms' shortest: Mg–O 3.9 per nm² at 1.95–2.03 Å, Sb–Ba 6.8 per nm² at 3.47–4.07 Å, Mg–Ba 1.9 per nm² at 3.54–3.88 Å", "structure": {"cell_A": [[-8.288, 0.0, 0.0], [-4.144, -12.431, 0.0], [0.0, 0.0, 56.0]], "symbols": "O Ba Sn O O Ba O O Ba Sn O O Ba O O Ba Sn O O Ba O O Ba Sn O O Ba O O Ba Sn O O Ba O O Ba Sn O O Ba O O Ba Sn O O Ba O O Ba Sn O O Ba O O Ba Sn O O Ba O O Ba Sn O O Ba O O Ba Sn O O Ba O O Ba Sn O O Ba O O Ba Sn O O Ba O O Ba Sn O O Ba O O Ba Sn O O Ba O O Ba Sn O O Ba O O Ba Sn O O Ba O O Ba Sn O O Ba O Mg Sb Ba Sb Mg Mg Sb Ba Sb Mg Mg Sb Ba Sb Mg Mg Sb Ba Sb Mg Mg Sb Ba Sb Mg Mg Sb Ba Sb Mg Mg Sb Ba Sb Mg Mg Sb Ba Sb Mg Mg Sb Ba Sb Mg Mg Sb Ba Sb Mg Mg Sb Ba Sb Mg Mg Sb Ba Sb Mg Mg Sb Ba Sb Mg Mg Sb Ba Sb Mg Mg Sb Ba Sb Mg", "substrate_atoms": 126, "positions_from_the_learned_potential_A": [[-8.29, -8.28, 7.21], [-6.22, -6.22, 7.31], [-8.29, -8.29, 9.25], [-6.22, -8.29, 9.25], [-8.29, -6.21, 9.25], [-6.22, -6.22, 11.19], [-8.29, -8.28, 11.32], [-6.22, -6.22, 13.81], [-8.29, -8.29, 13.94], [-6.22, -6.22, 15.88], [-8.29, -6.22, 15.88], [-6.22, -8.29, 15.88], [-4.14, -4.14, 17.83], [-6.22, -6.22, 17.95], [-8.31, -8.28, 20.49], [-6.22, -6.2, 20.56], [-8.28, -8.29, 22.56], [-6.23, -8.29, 22.46], [-8.3, -6.21, 22.66], [-6.16, -6.31, 24.41], [-4.18, -4.31, 24.69], [-8.29, -4.14, 7.21], [-6.22, -2.07, 7.31], [-8.29, -4.14, 9.25], [-6.22, -4.14, 9.25], [-8.29, -2.07, 9.25], [-6.22, -2.07, 11.19], [-8.29, -4.14, 11.32], [-6.22, -2.07, 13.81], [-8.29, -4.14, 13.94], [-6.22, -2.07, 15.88], [-8.29, -2.07, 15.88], [-6.22, -4.14, 15.88], [-4.14, -0.0, 17.83], [-6.22, -2.07, 17.95], [-8.29, -4.2, 20.51], [-6.2, -2.09, 20.57], [-8.3, -4.14, 22.57], [-6.23, -4.16, 22.63], [-8.27, -2.08, 22.51], [-6.29, -1.94, 24.5], [-4.06, -0.03, 24.72], [-4.15, -8.28, 7.21], [-10.36, -6.22, 7.31], [-4.15, -8.29, 9.25], [-10.36, -8.29, 9.25], [-4.15, -6.21, 9.25], [-2.08, -6.22, 11.19], [-4.14, -8.28, 11.32], [-10.36, -6.22, 13.81], [-4.14, -8.29, 13.94], [-10.36, -6.22, 15.88], [-4.14, -6.22, 15.88], [-10.36, -8.29, 15.88], [-8.29, -4.14, 17.83], [-10.36, -6.22, 17.95], [-4.11, -8.23, 20.42], [-10.35, -6.21, 20.57], [-4.13, -8.3, 22.46], [-10.32, -8.29, 22.58], [-4.12, -6.21, 22.51], [-2.14, -6.35, 24.49], [-8.33, -3.98, 24.69], [-4.15, -4.14, 7.21], [-2.07, -2.07, 7.31], [-4.15, -4.14, 9.25], [-2.07, -4.14, 9.25], [-4.15, -2.07, 9.25], [-2.08, -2.07, 11.19], [-4.14, -4.14, 11.32], [-2.07, -2.07, 13.81], [-4.14, -4.14, 13.94], [-2.07, -2.07, 15.88], [-4.14, -2.07, 15.88], [-2.07, -4.14, 15.88], [-0.0, -0.0, 17.83], [-2.07, -2.07, 17.95], [-4.16, -4.09, 20.51], [-2.08, -2.09, 20.56], [-4.15, -4.15, 22.57], [-2.08, -4.13, 22.62], [-4.16, -2.08, 22.67], [-2.02, -1.98, 24.41], [-4.17, -12.36, 24.46], [-8.29, -12.43, 7.21], [-6.22, -10.36, 7.31], [-8.29, -12.43, 9.25], [-6.22, -12.43, 9.25], [-8.29, -10.36, 9.25], [-6.22, -10.36, 11.19], [-8.29, -12.43, 11.32], [-6.22, -10.36, 13.81], [-8.29, -12.43, 13.94], [-6.22, -10.36, 15.88], [-8.29, -10.36, 15.88], [-6.22, -12.43, 15.88], [-4.14, -8.29, 17.83], [-6.22, -10.36, 17.95], [-4.17, -0.01, 20.49], [-6.24, -10.36, 20.54], [-8.28, -12.43, 22.56], [-2.09, -0.0, 22.46], [-8.29, -10.36, 22.64], [-6.1, -10.36, 24.42], [-4.17, -8.36, 24.46], [-4.15, -12.43, 7.21], [-10.36, -10.36, 7.31], [-4.15, -12.43, 9.25], [-10.36, -12.43, 9.25], [-4.15, -10.36, 9.25], [-10.36, -10.36, 11.19], [-4.14, -12.43, 11.32], [-10.36, -10.36, 13.81], [-12.43, -12.43, 13.94], [-10.36, -10.36, 15.88], [-4.14, -10.36, 15.88], [-10.36, -12.43, 15.88], [-8.29, -8.29, 17.83], [-10.36, -10.36, 17.95], [-8.25, -0.06, 20.42], [-10.32, -10.36, 20.55], [-12.42, -12.42, 22.46], [-6.18, -0.0, 22.59], [-4.11, -10.36, 22.36], [-10.44, -10.36, 24.5], [-8.21, -8.25, 24.72], [-6.7, -10.34, 48.79], [-8.05, -7.85, 48.31], [-5.29, -7.85, 46.04], [-6.66, -10.34, 43.9], [-8.02, -7.85, 43.04], [-6.67, -10.34, 41.01], [-8.04, -7.85, 40.15], [-5.28, -7.85, 38.0], [-6.66, -10.34, 35.85], [-8.02, -7.85, 34.99], [-6.67, -10.34, 32.96], [-8.04, -7.85, 32.1], [-5.24, -7.8, 29.93], [-6.62, -10.34, 27.88], [-8.14, -8.18, 26.69], [-6.7, -0.39, 48.79], [-3.91, -10.34, 48.31], [-9.43, -10.34, 46.04], [-6.66, -0.39, 43.9], [-3.87, -10.34, 43.04], [-6.67, -0.39, 41.01], [-3.89, -10.34, 40.15], [-9.42, -10.34, 38.0], [-6.66, -0.39, 35.85], [-3.87, -10.34, 34.99], [-6.67, -0.39, 32.96], [-3.89, -10.34, 32.1], [-9.35, -10.33, 29.98], [-6.59, -0.33, 27.79], [-3.85, -10.32, 27.6], [-6.7, -5.36, 48.79], [-8.05, -2.88, 48.31], [-5.29, -2.88, 46.04], [-6.66, -5.36, 43.9], [-8.02, -2.88, 43.04], [-6.67, -5.36, 41.01], [-8.04, -2.88, 40.15], [-5.28, -2.88, 38.0], [-6.66, -5.36, 35.85], [-8.02, -2.88, 34.99], [-6.67, -5.36, 32.96], [-8.04, -2.88, 32.1], [-5.33, -2.83, 29.88], [-6.62, -5.5, 27.8], [-8.43, -3.86, 26.6], [-2.55, -2.88, 48.79], [-3.91, -0.4, 48.31], [-1.15, -0.39, 46.04], [-2.51, -2.88, 43.9], [-3.87, -0.39, 43.04], [-2.53, -2.88, 41.01], [-3.89, -0.39, 40.15], [-1.13, -0.39, 38.0], [-2.51, -2.88, 35.85], [-3.87, -0.39, 34.99], [-2.53, -2.88, 32.96], [-3.89, -0.39, 32.1], [-1.09, -0.44, 29.92], [-2.47, -2.75, 27.8], [-3.99, -0.08, 26.69], [-10.84, -7.85, 48.79], [-3.91, -5.37, 48.31], [-9.43, -5.36, 46.04], [-10.8, -7.85, 43.9], [-3.87, -5.36, 43.04], [-10.82, -7.85, 41.01], [-3.89, -5.36, 40.15], [-9.42, -5.36, 38.0], [-10.8, -7.85, 35.85], [-3.87, -5.36, 34.99], [-10.82, -7.85, 32.96], [-3.89, -5.36, 32.1], [-9.46, -5.41, 29.89], [-10.74, -7.89, 27.79], [-4.25, -4.44, 26.61]], "relaxed_positions_A": [[-8.29, -8.28, 7.21], [-6.22, -6.22, 7.31], [-8.29, -8.29, 9.25], [-6.22, -8.29, 9.25], [-8.29, -6.21, 9.25], [-6.22, -6.22, 11.19], [-8.29, -8.28, 11.32], [-6.22, -6.22, 13.81], [-8.29, -8.29, 13.94], [-6.22, -6.22, 15.88], [-8.29, -6.22, 15.88], [-6.22, -8.29, 15.88], [-4.14, -4.14, 17.83], [-6.22, -6.22, 17.95], [-8.3, -8.28, 20.47], [-6.23, -6.19, 20.59], [-8.27, -8.29, 22.56], [-6.23, -8.3, 22.43], [-8.29, -6.21, 22.64], [-6.14, -6.34, 24.43], [-4.18, -4.35, 24.67], [-8.29, -4.14, 7.21], [-6.22, -2.07, 7.31], [-8.29, -4.14, 9.25], [-6.22, -4.14, 9.25], [-8.29, -2.07, 9.25], [-6.22, -2.07, 11.19], [-8.29, -4.14, 11.32], [-6.22, -2.07, 13.81], [-8.29, -4.14, 13.94], [-6.22, -2.07, 15.88], [-8.29, -2.07, 15.88], [-6.22, -4.14, 15.88], [-4.14, 0.0, 17.83], [-6.22, -2.07, 17.95], [-8.29, -4.2, 20.49], [-6.19, -2.09, 20.6], [-8.29, -4.14, 22.58], [-6.22, -4.16, 22.6], [-8.26, -2.08, 22.47], [-6.28, -1.94, 24.53], [-4.06, -0.03, 24.68], [-4.15, -8.28, 7.21], [-10.36, -6.22, 7.31], [-4.15, -8.29, 9.25], [-10.36, -8.29, 9.25], [-4.15, -6.21, 9.25], [-2.08, -6.22, 11.19], [-4.14, -8.28, 11.32], [-10.36, -6.22, 13.81], [-4.14, -8.29, 13.94], [-10.36, -6.22, 15.88], [-4.14, -6.22, 15.88], [-10.36, -8.29, 15.88], [-8.29, -4.14, 17.83], [-10.36, -6.22, 17.95], [-4.1, -8.24, 20.4], [-10.33, -6.2, 20.6], [-4.13, -8.3, 22.43], [-10.32, -8.29, 22.55], [-4.12, -6.21, 22.47], [-2.13, -6.35, 24.51], [-8.34, -3.95, 24.66], [-4.15, -4.14, 7.21], [-2.07, -2.07, 7.31], [-4.15, -4.14, 9.25], [-2.07, -4.14, 9.25], [-4.15, -2.07, 9.25], [-2.08, -2.07, 11.19], [-4.14, -4.14, 11.32], [-2.07, -2.07, 13.81], [-4.14, -4.14, 13.94], [-2.07, -2.07, 15.88], [-4.14, -2.07, 15.88], [-2.07, -4.14, 15.88], [0.0, 0.0, 17.83], [-2.07, -2.07, 17.95], [-4.15, -4.09, 20.5], [-2.08, -2.1, 20.59], [-4.15, -4.15, 22.58], [-2.08, -4.13, 22.59], [-4.15, -2.08, 22.64], [-2.0, -1.95, 24.43], [-4.17, -12.37, 24.42], [-8.29, -12.43, 7.21], [-6.22, -10.36, 7.31], [-8.29, -12.43, 9.25], [-6.22, -12.43, 9.25], [-8.29, -10.36, 9.25], [-6.22, -10.36, 11.19], [-8.29, -12.43, 11.32], [-6.22, -10.36, 13.81], [-8.29, -12.43, 13.94], [-6.22, -10.36, 15.88], [-8.29, -10.36, 15.88], [-6.22, -12.43, 15.88], [-4.14, -8.29, 17.83], [-6.22, -10.36, 17.95], [-4.16, -0.01, 20.47], [-6.24, -10.36, 20.56], [-8.28, -12.43, 22.56], [-2.09, 0.01, 22.43], [-8.29, -10.36, 22.61], [-6.09, -10.36, 24.43], [-4.17, -8.36, 24.42], [-4.15, -12.43, 7.21], [-10.36, -10.36, 7.31], [-4.15, -12.43, 9.25], [-10.36, -12.43, 9.25], [-4.15, -10.36, 9.25], [-10.36, -10.36, 11.19], [-4.14, -12.43, 11.32], [-10.36, -10.36, 13.81], [-12.43, -12.43, 13.94], [-10.36, -10.36, 15.88], [-4.14, -10.36, 15.88], [-10.36, -12.43, 15.88], [-8.29, -8.29, 17.83], [-10.36, -10.36, 17.95], [-8.24, -0.05, 20.4], [-10.31, -10.36, 20.57], [-12.41, -12.42, 22.43], [-6.17, -0.0, 22.55], [-4.11, -10.36, 22.34], [-10.43, -10.36, 24.55], [-8.21, -8.25, 24.68], [-6.75, -10.34, 48.8], [-8.11, -7.85, 48.32], [-5.34, -7.85, 46.05], [-6.71, -10.33, 43.91], [-8.07, -7.85, 43.04], [-6.73, -10.34, 41.02], [-8.09, -7.85, 40.16], [-5.33, -7.85, 38.01], [-6.71, -10.33, 35.86], [-8.07, -7.85, 34.99], [-6.73, -10.34, 32.97], [-8.09, -7.85, 32.11], [-5.29, -7.81, 29.98], [-6.67, -10.34, 27.85], [-8.15, -8.16, 26.71], [-6.75, -0.39, 48.8], [-3.96, -10.34, 48.32], [-9.49, -10.33, 46.05], [-6.71, -0.39, 43.91], [-3.93, -10.34, 43.04], [-6.73, -0.39, 41.02], [-3.95, -10.33, 40.16], [-9.47, -10.34, 38.01], [-6.71, -0.39, 35.86], [-3.93, -10.34, 34.99], [-6.73, -0.39, 32.97], [-3.95, -10.33, 32.11], [-9.39, -10.33, 30.01], [-6.65, -0.34, 27.74], [-3.88, -10.32, 27.63], [-6.75, -5.36, 48.8], [-8.11, -2.88, 48.32], [-5.34, -2.88, 46.05], [-6.71, -5.36, 43.91], [-8.07, -2.88, 43.04], [-6.73, -5.36, 41.02], [-8.09, -2.88, 40.16], [-5.33, -2.88, 38.01], [-6.71, -5.36, 35.86], [-8.07, -2.88, 34.99], [-6.73, -5.36, 32.97], [-8.09, -2.88, 32.11], [-5.37, -2.83, 29.92], [-6.68, -5.54, 27.77], [-8.45, -3.83, 26.61], [-2.61, -2.88, 48.8], [-3.96, -0.39, 48.32], [-1.2, -0.39, 46.05], [-2.57, -2.88, 43.91], [-3.93, -0.39, 43.04], [-2.58, -2.88, 41.02], [-3.95, -0.39, 40.16], [-1.19, -0.39, 38.01], [-2.57, -2.88, 35.86], [-3.93, -0.39, 34.99], [-2.58, -2.88, 32.97], [-3.95, -0.39, 32.11], [-1.15, -0.44, 29.97], [-2.54, -2.72, 27.77], [-4.0, -0.11, 26.71], [-10.89, -7.85, 48.8], [-3.96, -5.37, 48.32], [-9.49, -5.36, 46.05], [-10.85, -7.85, 43.91], [-3.93, -5.36, 43.04], [-10.87, -7.85, 41.02], [-3.95, -5.36, 40.16], [-9.47, -5.36, 38.01], [-10.85, -7.85, 35.86], [-3.93, -5.36, 34.99], [-10.87, -7.85, 32.97], [-3.95, -5.36, 32.11], [-9.51, -5.41, 29.94], [-10.8, -7.87, 27.74], [-4.28, -4.48, 26.62]], "largest_force_eV_per_A": 0.075}, "run_times": ["structure search with the learned potential PET-MAD and D3 (201 atoms): 358 s on 16 vCPUs (AMD EPYC).", "r²SCAN+rVV10 potentials and edges of a bulk crystal in our DFT code, 2 runs (5 to 7 atoms): 5 to 6 s each on 16 vCPUs (AMD EPYC).", "HSE06 band edges of a bulk crystal in our DFT code, 2 runs (5 to 7 atoms): 8 s each on 16 vCPUs (AMD EPYC, Intel Xeon).", "r²SCAN+rVV10 relaxation of a slab in our DFT code, 3 runs (75 to 201 atoms): 53 to 1,231 s each on 16 vCPUs (AMD EPYC, Intel Xeon).", "r²SCAN+rVV10 single point of a slab in our DFT code, 3 runs (75 to 201 atoms): 73 to 545 s each on 16 vCPUs (Intel Xeon)."]}